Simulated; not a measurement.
{"formula": "AuTeBr7", "space_group": "P-1", "property": "Bader charges", "method": {"name": "r²SCAN+rVV10, with Bader's analysis of the density", "program": "our DFT code", "known_error": "In our tests on over 100 crystals, our DFT code's and VASP's mean charges of an element differed by 0.01 e in the median, and by about 0.3 e at most, in perchlorates, where our DFT code's match a calculation with all the electrons."}, "notes": ["Sites are numbered by element in the order of the structure's list, and are given only where an element's atoms differ by 0.05 e or more.", "A Bader charge is not an oxidation state: in a salt it's usually smaller, and in an alloy it also counts how the atoms share the space.", "Our own script averages the atoms' charges, and gives any maximum of the density on a bond between two like atoms of a non-metal or metalloid to those atoms.", "The values leave out spin–orbit coupling."], "caution": "The crystal's structure or ground state is in some doubt; see the notes after the results.", "structure": {"cell": {"a": 7.891, "b": 9.153, "c": 8.917, "alpha": 80.7, "beta": 81.21, "gamma": 74.49}, "sites": [["Au", "2i", 0.114, 0.2995, 0.4306], ["Te", "2i", 0.2425, 0.7483, 0.1995], ["Br", "2i", 0.1415, 0.1232, 0.6687], ["Br", "2i", 0.0906, 0.468, 0.1867], ["Br", "2i", 0.1694, 0.8055, 0.9255], ["Br", "2i", 0.2102, 0.6654, 0.5447], ["Br", "2i", 0.3051, 0.0007, 0.2133], ["Br", "2i", 0.4338, 0.2601, 0.3976], ["Br", "2i", 0.4351, 0.3807, 0.8558]], "relaxed_in": "r²SCAN+rVV10", "starting_structure": "a guess, made by putting other elements into another crystal's structure, and relaxing or resizing it with learned potentials"}, "values": {"mean_charges_e": {"Au": 0.52, "Te": 1.42, "Br": -0.28}, "charges_of_unlike_sites_e": {"Br1": -0.24, "Br2": -0.27, "Br3": -0.32, "Br4": -0.26, "Br5": -0.3, "Br6": -0.24, "Br7": -0.3}, "mean_basin_volumes_Å3": {"Au": 22.1, "Te": 21.1, "Br": 36.7}}, "ground_state": {"method": "r²SCAN+rVV10", "program": "our DFT code", "energy_above_hull_meV_per_atom": 12, "magnetic_order": "none"}, "notes_on_the_results": {"notes": ["The remaining notes are on the crystal's structure and ground state.", "The crystal's relaxation moved far from the starting structure.", "In our tests on crystals of molecules, so narrow a gap in r²SCAN+rVV10 was typically 25 to 40% narrower than HSE06's."]}, "run_times": {"this_property": ["Our DFT code, r²SCAN+rVV10 single point with Bader charges (18 atoms, 72 k-points): 27 s on 16 vCPUs (Intel Xeon)."]}}